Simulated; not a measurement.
{"series": "Adsorption of SF6 on NHx-ended nitrides", "what_changes": "the nitride", "about": "These values are gathered from the members' own records, and the series may have further members that aren't given here. A pair of members is compared in the methods that have both. The methods disagree on it if two put it in opposite orders, each by more than any stated margin, and it's otherwise too close to tell if one is within that margin. Signs are counted likewise. A percentage is null where the mean size is within the margin. Agreement between methods doesn't show that they're right.", "quantities": [{"quantity": "adsorption energy, in eV", "methods_and_checks": ["Plane-wave PAW DFT, with one adsorbate in a periodic slab's cell. A learned potential proposed the poses, r²SCAN+rVV10 relaxed the best, and the other functionals took its lowest structure, which they relaxed again on metals and left as it was elsewhere, so another form may be lower in them. Each value is for the lowest structure found in which the adsorbate stays whole, counted from the clean slab and the free adsorbate, and is negative for binding. A member that reacted in every start, or in effect in its lowest structure, is missing. Reactions weren't searched for and no barrier was calculated, so a member with no remark on a lower product may be only metastable too. Members can also differ in their cell, as each one's coverage shows, and unlike surfaces in their slab's thickness and in how fully they're ended."], "members": [{"member": "AlN(0001), with NH₂ on three in four of the top Al atoms and NH₃ on the rest", "note": "1.0 per nm²; no bond to the surface; its class is unchecked against measurements", "r²SCAN+rVV10": -0.26, "rev-vdW-DF2": -0.19, "RPBE-D3": -0.2, "HSE06-D3": -0.21, "ωB97M-V": -0.25}, {"member": "β-Si₃N₄(0001) with 6.0 NH₂ and 6.0 NH per nm²", "note": "0.7 per nm²; no bond to the surface; its class is unchecked against measurements", "r²SCAN+rVV10": -0.26, "rev-vdW-DF2": -0.19, "RPBE-D3": -0.21, "HSE06-D3": -0.23, "ωB97M-V": -0.25}, {"member": "TiN(111), with a full layer of NH in the places of the next N", "note": "1.1 per nm²; no bond to the surface; the search also met a lower product of a reaction, at -3.07 eV in r²SCAN+rVV10; its class is unchecked against measurements; its own record has a doubt", "r²SCAN+rVV10": -0.27}, {"member": "GaN(0001), with NH₂ on three in four of the top Ga atoms and NH₃ on the rest", "note": "1.0 per nm²; no bond to the surface; its class is unchecked against measurements", "r²SCAN+rVV10": -0.25, "rev-vdW-DF2": -0.17, "RPBE-D3": -0.18, "HSE06-D3": -0.2, "ωB97M-V": -0.24}, {"member": "θ-TaN(0001), with a full layer of NH in the places of the next N", "note": "1.1 per nm²; no bond to the surface; the search also met a lower product of a reaction, at -3.26 eV in r²SCAN+rVV10; its class is unchecked against measurements", "r²SCAN+rVV10": -0.26, "rev-vdW-DF2": -0.32}], "agreement": {"margin": 0.05, "all methods": {"on_each_member's_sign": {"agree": 4, "disagree": 0}, "on_each_pair's_order": {"agree": 0, "disagree": 0, "too_close_to_tell": 6}}, "rev-vdW-DF2 against r²SCAN+rVV10": {"on_each_member's_sign": {"agree": 4, "disagree": 0}, "on_each_pair's_order": {"agree": 0, "disagree": 0, "too_close_to_tell": 6}, "mean_difference": 0.04, "mean_absolute_difference_as_percent_of_the_mean_size": 27.2, "mean_absolute_difference_in_changes_between_members_as_percent_of_their_mean_size": null}, "RPBE-D3 against r²SCAN+rVV10": {"on_each_member's_sign": {"agree": 3, "disagree": 0}, "on_each_pair's_order": {"agree": 0, "disagree": 0, "too_close_to_tell": 3}, "mean_difference": 0.06, "mean_absolute_difference_as_percent_of_the_mean_size": 23.4, "mean_absolute_difference_in_changes_between_members_as_percent_of_their_mean_size": null}, "HSE06-D3 against r²SCAN+rVV10": {"on_each_member's_sign": {"agree": 3, "disagree": 0}, "on_each_pair's_order": {"agree": 0, "disagree": 0, "too_close_to_tell": 3}, "mean_difference": 0.0433, "mean_absolute_difference_as_percent_of_the_mean_size": 16.9, "mean_absolute_difference_in_changes_between_members_as_percent_of_their_mean_size": null}, "ωB97M-V against r²SCAN+rVV10": {"on_each_member's_sign": {"agree": 3, "disagree": 0}, "on_each_pair's_order": {"agree": 0, "disagree": 0, "too_close_to_tell": 3}, "mean_difference": 0.01, "mean_absolute_difference_as_percent_of_the_mean_size": 3.9, "mean_absolute_difference_in_changes_between_members_as_percent_of_their_mean_size": null}}}]}